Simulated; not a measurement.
{"material": "Fm-3m Pd(100) on Fm-3m SrO(100)", "family": "metals on semiconductors and insulators", "design": {"substrate": "SrO", "film": "Pd", "fit": 1}, "method": "One abrupt interface between two stoichiometric slabs in vacuum, at 0 K, with the film strained to the substrate. Indices are on the axes of each space group's standard setting. Each crystal was relaxed beforehand in r²SCAN+rVV10 in VASP. The learned potential PET-MAD ranked its faces and endings, and with D3 chose the arrangement, and but for magnetic metals and some other magnets set the film's thinning and inner displacements and each slab's far face, which DFT holds as they are. r²SCAN+rVV10 in our DFT code (PAW, 480 eV, dipole correction) relaxed up to 6 Å on each side of the interface, and the same atoms of each slab alone, for up to three pairs of endings. The values are those of the pair with the highest work of separation less the cost of its two cuts, which is the potential's less what the bare slabs gain in DFT. Band edges are those of the unstrained bulk crystals in HSE06, plus any spin–orbit shift from r²SCAN in VASP, lined up by the atoms' potentials in each slab's middle, and followed to the interface along any field there.", "check_against_measurements": {"summary": "The barriers were compared with published measurements on 249 pairs, whatever face was measured and with a pair's two barriers related by its measured gap, and were 0.45 eV off for electrons and 0.53 for holes (root mean square), with the largest misses on wide gaps. Their differences between two substrates under one metal beat predicting none, though for electrons only narrowly without the gaps of over 5 eV, but those between two metals on one substrate didn't: they were 0.44 eV off against 0.38, though 70% of those measured at 0.2 eV or more had the right sign. The works were compared with those of 62 pairs, mostly from liquid drops on ceramics or glass and then raised by 28% (the median by which the solid metals' calculated surface energies exceed their liquids' measured surface tensions), and were 0.76 J/m² too high on average, most of all on nitrides, SiC and diamond, and their differences were worse than predicting none (1.04 against 0.54 J/m²). The dipole is unchecked. Where two metals' barriers were calculated to differ by 0.65 eV or more, the measured difference was typically a third of that, so a ranking of metals is the calculation's, and may not hold in real contacts. The 25 electron barriers that were calculated at 0.6 eV or less, with 1.5 eV or more for holes, were 0.5 eV too low on average. About a fifth of the library was added after this comparison: most of its magnets, ordered alloys and semimetals, every crystal of over 24 atoms, and those with Pr, Nd or a noble gas. Eleven electron barriers with those metals, seven of them Cr's, were then 0.77 eV off, or 0.43 without Cr on BN, which was 2.2 eV too low. Three more were stopped unfinished.", "properties": {"electron barrier": {"bar": "missed, with an error in a change of substrate of 0.63 eV, against a bar of 0.40 and 1.31 for predicting no change", "least_change_taken_as_resolved": "0.65 eV"}, "hole barrier": {"bar": "missed, with an error in a change of substrate of 0.80 eV, against a bar of 0.40 and 1.71 for predicting no change", "least_change_taken_as_resolved": "0.8 eV"}}, "failed": {"a barrier's change between two metals on one substrate": "an error of 0.44 eV, against a bar of 0.40 and 0.38 for predicting no change", "work of separation": "an error in a change of 1.04 J/m², against a bar of 0.45 and 0.54 for predicting no change"}}, "known_limit": "Against measurements of liquid metals on crystals with a gap, this method's works of separation did worse than predicting no change. They are those of ideal, clean faces, and can be many times the measured ones, above all on diamond, SiC and nitrides. Our DFT code often warns that a k-mesh, which is shifted off Γ, lacks the crystal's symmetry. For 107 bulk crystals with that warning, the HSE06 gaps were within 0.1 eV of VASP's. Its effect on the slabs is untested.", "warnings": ["Nothing tests how far the two crystals would react in time, or whether this interface could be grown. Other faces, endings or oxygen contents can give very different values."], "substrate": {"formula": "SrO", "space_group": "Fm-3m", "lattice_lengths_A": [5.149, 5.149, 5.149], "face": "(100)", "cells_in_the_ending": 1, "outer_planes_before_relaxing": "SrO, SrO at 2.6 Å", "on_the_relaxed_bare_face": "each element's outermost atom lies at a depth of 0.0 Å for Sr and 0.1 Å for O", "hse06_gap_eV": 4.77, "r2scan_rvv10_gap_without_spin_orbit_coupling_eV": 3.75, "spin_orbit_coupling_included": true, "bare_ionisation_energy_eV": 4.81, "bare_electron_affinity_eV": 0.04}, "film": {"formula": "Pd", "space_group": "Fm-3m", "lattice_lengths_A": [3.897, 3.897, 3.897], "face": "(100)", "cells_in_the_ending": 1, "outer_planes_before_relaxing": "Pd, Pd at 1.9 Å", "note": "The lattice lengths are the unstrained crystal's, and the bare levels the strained film's.", "bare_work_function_eV": 5.2}, "fit": "9 cells of Pd(100) on 5 of SrO(100), with [01-1] along [01-3], in 66.3 Å² and 124 atoms; the film is strained by −1.5% and −1.5% in the plane and +2.4% along its normal", "values": {"electron_barrier_eV": 2.45, "hole_barrier_eV": 2.32, "work_of_separation_J_per_m2": 1.15, "shortest_distance_across_A": 2.32, "interface_dipole_eV": 2.71}, "standard_errors": {}, "definitions": {"electron_barrier_eV": "The substrate's conduction edge less the Fermi level.", "hole_barrier_eV": "The Fermi level less the substrate's valence edge.", "work_of_separation_J_per_m2": "The energy to part the interface into two relaxed slabs, with the film still strained.", "shortest_distance_across_A": "The shortest distance between an atom of the substrate and one of the film.", "interface_dipole_eV": "How far joining raises the film's levels against the substrate's, from where a common vacuum level puts them."}, "search": ["the learned potential PET-MAD, with D3's dispersion, relaxed 32 placings, and has a work of separation of 1.19 J/m² for this one", "SrO ends, before relaxing and in one cell of its face, in SrO, SrO at 2.6 Å"], "other_endings": [], "bonding": "shortest distance across 2.32 Å (Pd–O, the film's atom first); contacts within 1.17 times their covalent radii and 0.7 Å of both atoms' shortest: Pd–O 6.0 per nm² at 2.32–2.34 Å, Pd–Sr 10.6 per nm² at 2.78–3.03 Å", "structure": {"cell_A": [[3.641, 7.282, 0.0], [-7.282, 3.641, 0.0], [0.0, 0.0, 40.96]], "symbols": "Sr O Sr O Sr O Sr O Sr O Sr O Sr O Sr O Sr O Sr O Sr O Sr O Sr O Sr O Sr O Sr O Sr O Sr O Sr O Sr O Sr O Sr O Sr O Sr O Sr O Sr O Sr O Sr O Sr O Sr O Sr O Sr O Sr O Sr O Sr O Pd Pd Pd Pd Pd Pd Pd Pd Pd Pd Pd Pd Pd Pd Pd Pd Pd Pd Pd Pd Pd Pd Pd Pd Pd Pd Pd Pd Pd Pd Pd Pd Pd Pd Pd Pd Pd Pd Pd Pd Pd Pd Pd Pd Pd Pd Pd Pd Pd Pd Pd Pd Pd Pd", "substrate_atoms": 70, "positions_from_the_learned_potential_A": [[-3.64, 3.64, 6.52], [-1.82, 5.46, 6.59], [-1.82, 5.46, 9.07], [-3.64, 3.64, 9.07], [-3.64, 3.64, 11.65], [-1.82, 5.46, 11.65], [-1.82, 5.46, 14.23], [-3.64, 3.64, 14.23], [-3.64, 3.64, 16.8], [-1.82, 5.46, 16.8], [-1.82, 5.46, 19.31], [-3.66, 3.64, 19.35], [-3.57, 3.68, 21.94], [-1.81, 5.46, 21.67], [-3.64, 7.28, 6.52], [-1.82, 9.1, 6.59], [-1.82, 9.1, 9.07], [-3.64, 7.28, 9.07], [-3.64, 7.28, 11.65], [-1.82, 9.1, 11.65], [-1.82, 9.1, 14.23], [-3.64, 7.28, 14.23], [-3.64, 7.28, 16.8], [-1.82, 9.1, 16.8], [-1.81, 9.11, 19.4], [-3.65, 7.3, 19.35], [-3.6, 7.22, 21.95], [-1.75, 9.18, 21.96], [3.64, 7.28, 6.52], [-5.46, 5.46, 6.59], [-5.46, 5.46, 9.07], [-0.0, 0.0, 9.07], [0.0, 0.0, 11.65], [-5.46, 5.46, 11.65], [-5.46, 5.46, 14.23], [0.0, 0.0, 14.23], [0.0, 0.0, 16.8], [-5.46, 5.46, 16.8], [-5.46, 5.47, 19.4], [0.0, 0.0, 19.37], [-7.28, 3.64, 21.93], [-5.53, 5.53, 21.96], [-0.0, 3.64, 6.52], [1.82, 5.46, 6.59], [1.82, 5.46, 9.07], [-0.0, 3.64, 9.07], [-0.0, 3.64, 11.65], [1.82, 5.46, 11.65], [1.82, 5.46, 14.23], [-0.0, 3.64, 14.23], [-0.0, 3.64, 16.8], [1.82, 5.46, 16.8], [1.83, 5.45, 19.4], [0.01, 3.62, 19.35], [-0.04, 3.7, 21.94], [1.89, 5.4, 21.97], [-0.0, 7.28, 6.52], [-1.82, 1.82, 6.59], [-1.82, 1.82, 9.07], [-0.0, 7.28, 9.07], [-0.0, 7.28, 11.65], [-1.82, 1.82, 11.65], [-1.82, 1.82, 14.23], [-0.0, 7.28, 14.23], [-0.0, 7.28, 16.8], [-1.82, 1.82, 16.8], [-1.83, 1.81, 19.4], [0.02, 7.29, 19.35], [-0.06, 7.24, 21.95], [-1.88, 1.76, 21.96], [1.81, 6.69, 34.44], [-0.01, 6.08, 32.47], [1.82, 6.69, 30.49], [-0.01, 6.14, 28.5], [1.75, 6.85, 26.51], [-0.07, 6.27, 24.67], [-0.61, 1.83, 34.44], [-2.43, 1.23, 32.47], [-0.61, 1.84, 30.49], [-2.41, 1.27, 28.52], [-0.44, 1.91, 26.49], [-2.27, 1.5, 24.17], [0.6, 4.26, 34.44], [-1.22, 3.65, 32.47], [0.61, 4.27, 30.49], [-1.15, 3.67, 28.5], [0.73, 4.36, 26.5], [-1.03, 3.77, 24.66], [-3.04, 9.11, 34.44], [2.42, 4.87, 32.47], [-3.04, 9.12, 30.49], [2.4, 4.89, 28.52], [-3.2, 9.05, 26.49], [2.18, 5.01, 24.18], [-5.47, 4.26, 34.44], [-0.01, 0.01, 32.47], [-5.46, 4.27, 30.49], [0.0, 0.02, 28.46], [-5.4, 4.1, 26.49], [3.61, 7.29, 24.7], [-4.25, 6.69, 34.44], [1.21, 2.44, 32.47], [-4.25, 6.69, 30.49], [-6.03, 6.07, 28.52], [-4.37, 6.6, 26.49], [-5.82, 5.9, 24.17], [-0.61, 7.9, 34.44], [-2.43, 7.29, 32.47], [-0.61, 7.91, 30.49], [-2.49, 7.29, 28.5], [-0.7, 8.03, 26.5], [-2.59, 7.2, 24.67], [-3.04, 3.05, 34.44], [-4.86, 2.44, 32.47], [-3.04, 3.05, 30.49], [-1.24, 9.7, 28.52], [-2.94, 2.93, 26.49], [-1.39, 9.49, 24.18], [-1.83, 5.47, 34.44], [-3.65, 4.87, 32.47], [-1.82, 5.48, 30.49], [-3.63, 4.81, 28.49], [-1.82, 5.48, 26.61], [-3.54, 4.69, 24.66]], "relaxed_positions_A": [[-3.64, 3.64, 6.52], [-1.82, 5.46, 6.59], [-1.82, 5.46, 9.07], [-3.64, 3.64, 9.07], [-3.64, 3.64, 11.65], [-1.82, 5.46, 11.65], [-1.82, 5.46, 14.23], [-3.64, 3.64, 14.23], [-3.64, 3.64, 16.8], [-1.82, 5.46, 16.8], [-1.82, 5.46, 19.3], [-3.66, 3.63, 19.36], [-3.57, 3.68, 21.93], [-1.82, 5.46, 21.65], [-3.64, 7.28, 6.52], [-1.82, 9.1, 6.59], [-1.82, 9.1, 9.07], [-3.64, 7.28, 9.07], [-3.64, 7.28, 11.65], [-1.82, 9.1, 11.65], [-1.82, 9.1, 14.23], [-3.64, 7.28, 14.23], [-3.64, 7.28, 16.8], [-1.82, 9.1, 16.8], [-1.81, 9.11, 19.39], [-3.65, 7.3, 19.36], [-3.61, 7.21, 21.94], [-1.75, 9.18, 21.96], [3.64, 7.28, 6.52], [-5.46, 5.46, 6.59], [-5.46, 5.46, 9.07], [-0.0, 0.0, 9.07], [0.0, 0.0, 11.65], [-5.46, 5.46, 11.65], [-5.46, 5.46, 14.23], [0.0, 0.0, 14.23], [0.0, 0.0, 16.8], [-5.46, 5.46, 16.8], [-5.47, 5.47, 19.39], [-0.0, 0.0, 19.39], [-7.28, 3.64, 21.95], [-5.53, 5.53, 21.96], [-0.0, 3.64, 6.52], [1.82, 5.46, 6.59], [1.82, 5.46, 9.07], [-0.0, 3.64, 9.07], [0.0, 3.64, 11.65], [1.82, 5.46, 11.65], [1.82, 5.46, 14.23], [0.0, 3.64, 14.23], [0.0, 3.64, 16.8], [1.82, 5.46, 16.8], [1.83, 5.46, 19.39], [0.01, 3.62, 19.36], [-0.04, 3.72, 21.94], [1.89, 5.4, 21.96], [-0.0, 7.28, 6.52], [-1.82, 1.82, 6.59], [-1.82, 1.82, 9.07], [-0.0, 7.28, 9.07], [0.0, 7.28, 11.65], [-1.82, 1.82, 11.65], [-1.82, 1.82, 14.23], [0.0, 7.28, 14.23], [0.0, 7.28, 16.8], [-1.82, 1.82, 16.8], [-1.83, 1.82, 19.39], [0.02, 7.29, 19.36], [-0.07, 7.25, 21.94], [-1.89, 1.75, 21.96], [1.82, 6.68, 34.46], [-0.0, 6.08, 32.49], [1.82, 6.69, 30.5], [0.0, 6.1, 28.51], [1.78, 6.74, 26.5], [-0.06, 6.17, 24.63], [-0.61, 1.83, 34.46], [-2.43, 1.22, 32.49], [-0.61, 1.83, 30.5], [-2.41, 1.24, 28.52], [-0.55, 1.88, 26.5], [-2.29, 1.38, 24.22], [0.6, 4.26, 34.46], [-1.22, 3.65, 32.49], [0.61, 4.26, 30.5], [-1.19, 3.65, 28.5], [0.68, 4.28, 26.49], [-1.13, 3.72, 24.63], [-3.04, 9.11, 34.46], [2.42, 4.86, 32.49], [-3.03, 9.12, 30.5], [2.42, 4.88, 28.52], [-3.09, 9.07, 26.5], [2.28, 4.99, 24.22], [-5.46, 4.26, 34.46], [-0.0, 0.01, 32.49], [-5.46, 4.26, 30.5], [0.0, 0.02, 28.48], [-5.42, 4.21, 26.5], [3.64, 7.29, 24.73], [-4.25, 6.68, 34.46], [1.21, 2.44, 32.49], [-4.25, 6.69, 30.5], [-6.05, 6.07, 28.52], [-4.32, 6.68, 26.48], [-5.92, 5.94, 24.22], [-0.61, 7.9, 34.46], [-2.43, 7.29, 32.49], [-0.61, 7.9, 30.5], [-2.45, 7.3, 28.51], [-0.62, 7.98, 26.49], [-2.51, 7.23, 24.63], [-3.04, 3.04, 34.46], [-4.86, 2.44, 32.49], [-3.03, 3.05, 30.5], [-1.22, 9.71, 28.52], [-3.02, 2.97, 26.48], [-1.34, 9.58, 24.22], [-1.82, 5.47, 34.46], [-3.64, 4.86, 32.49], [-1.82, 5.48, 30.5], [-3.64, 4.85, 28.5], [-1.82, 5.48, 26.6], [-3.57, 4.79, 24.63]], "largest_force_eV_per_A": 0.034}, "run_times": ["structure search with the learned potential PET-MAD and D3 (124 atoms): 162 s on 16 vCPUs (AMD EPYC).", "r²SCAN+rVV10 potentials and edges of a bulk crystal in our DFT code (2 atoms): 6 s on 16 vCPUs (Intel Xeon).", "HSE06 band edges of a bulk crystal in our DFT code (2 atoms): 6 s on 16 vCPUs (Intel Xeon).", "r²SCAN+rVV10 relaxation of a slab in our DFT code, 3 runs (54 to 124 atoms): 30 to 218 s each on 16 vCPUs (AMD EPYC).", "r²SCAN+rVV10 single point of a slab in our DFT code, 3 runs (54 to 124 atoms): 36 to 270 s each on 16 vCPUs (AMD EPYC)."]}